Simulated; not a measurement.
{"formula": "Ta3WB4", "space_group": "Pm", "property": "Bader charges", "method": {"name": "r²SCAN, with Bader's analysis of the density", "program": "our DFT code", "known_error": "In our tests on over 100 crystals, our DFT code's and VASP's mean charges of an element differed by 0.01 e in the median, and by about 0.3 e at most, in perchlorates, where our DFT code's match a calculation with all the electrons."}, "notes": ["Sites are numbered by element in the order of the structure's list, and are given only where an element's atoms differ by 0.05 e or more.", "A Bader charge is not an oxidation state: in a salt it's usually smaller, and in an alloy it also counts how the atoms share the space.", "Our own script averages the atoms' charges, and gives any maximum of the density on a bond between two like atoms of a non-metal or metalloid to those atoms.", "Electrons between the atoms, as in an electride, count as an atom's unless the density has a maximum there.", "The values leave out spin–orbit coupling."], "structure": {"cell": {"a": 4.615, "b": 3.151, "c": 6.049, "beta": 90.4}, "sites": [["Ta", "1a", 0, 0, 0], ["Ta", "1a", 0.2552, 0, 0.4972], ["Ta", "1b", 0.499, 0.5, 0.8481], ["W", "1b", 0.7551, 0.5, 0.3483], ["B", "1a", 0.485, 0, 0.1413], ["B", "1a", 0.7725, 0, 0.6366], ["B", "1b", 0.2765, 0.5, 0.2078], ["B", "1b", 0.9814, 0.5, 0.7048]], "relaxed_in": "r²SCAN", "starting_structure": "a guess, made by putting other elements into another crystal's structure, and relaxing or resizing it with learned potentials"}, "values": {"mean_charges_e": {"Ta": 1.24, "W": 0.59, "B": -1.08}, "charges_of_unlike_sites_e": {"Ta1": 1.28, "Ta2": 1.26, "Ta3": 1.19, "B1": -1.05, "B2": -1.05, "B3": -1.08, "B4": -1.14}, "mean_basin_volumes_Å3": {"Ta": 12.4, "W": 14.1, "B": 9.2}}, "ground_state": {"method": "r²SCAN", "program": "our DFT code", "energy_above_hull_meV_per_atom": 0, "magnetic_order": "none"}, "run_times": {"this_property": ["Our DFT code, r²SCAN single point with Bader charges (8 atoms, 960 k-points): 16 s on 16 vCPUs (AMD EPYC)."]}}